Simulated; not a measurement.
{"formula": "FrPH4", "space_group": "Cmcm", "property": "relaxed structure and formation energy", "method": {"name": "r²SCAN", "program": "dft", "known_error": "On compounds other than oxides and halides in our tests, it missed measured formation enthalpies by 0.06 eV per atom and volumes by 1.6% on average."}, "notes": ["The values with spin–orbit coupling rest on a further run, with no atom moved. All the others leave it out.", "The hull is built from a list of measured and predicted phases of these elements, in the same method. Most of those were relaxed by a learned potential and then loosely by DFT, which in a few left the potential's cell as it was.", "The formation energy leaves out zero-point energy, which matters with so much hydrogen.", "A label such as H1 counts that element's sites, in the structure's order.", "Our list of phases has no other structure of this formula, so none was compared.", "Nearly all the compounds of Fr from which the hull is built are copies of like elements' compounds, so a missing competing phase is likelier than usual.", "Francium has no stable isotope, so this crystal is radioactive.", "The gap in r²SCAN is typically 20 to 30% too narrow, by our tests."], "structure": {"cell": {"a": 6.582, "b": 10.908, "c": 7.658}, "sites": [["Fr", "4c", 0, 0.1691, 0.25], ["P", "4c", 0, 0.8025, 0.25], ["H", "8f", 0, 0.469, 0.5207], ["H", "8g", 0.157, 0.8928, 0.25]], "relaxed_in": "r²SCAN", "before_relaxation": {"source": "a guess, made by putting other elements into another crystal's structure, with its cell estimated from like compounds, by learned potentials and a fit to DFT's volumes", "space_group": "Cmcm", "cell": {"a": 6.805, "b": 10.533, "c": 7.657}, "sites": [["Fr", "4c", 0, 0.1665, 0.25], ["P", "4c", 0, 0.7942, 0.25], ["H", "8f", 0, 0.4677, 0.5214], ["H", "8g", 0.1532, 0.8888, 0.25]]}}, "values": {"formation_energy_eV_per_atom": -0.209, "energy_above_hull_meV_per_atom": 14, "band_gap_eV": 2.78, "gap_is_direct": false, "least_direct_gap_eV": 2.91, "density_g_per_cm3": 3.12, "volume_Å3_per_atom": 22.91, "magnetic_order": "none", "formation_energy_with_spin_orbit_eV_per_atom": -0.21, "band_gap_with_spin_orbit_eV": 2.79, "least_direct_gap_with_spin_orbit_eV": 2.92, "dimensions_of_bonding": 3, "is_polar": false, "nearest_neighbours_Å": {"H–H": 0.75, "P–H": 1.43, "Fr–H": 3.19}, "neighbours": {"Fr": "4 H (2 at 3.19 and 2 at 3.32 Å) and 4 P (2 at 3.60 and 2 at 3.84 Å) [1 more P at 4.00 Å]", "P": "2 H at 1.43 Å (93° apart) and 4 Fr (2 at 3.60 and 2 at 3.84 Å)", "H1": "1 H at 0.75 Å", "H2": "1 P at 1.43 Å and 2 Fr at 3.19 and 3.32 Å"}, "lowest_mixture_of_other_formulas": [{"formula": "FrPH2", "space_group": "Pmmn", "share_of_atoms": 0.667, "formation_energy_eV_per_atom": -0.335, "structure_is_by_analogy": true}, {"formula": "H2", "share_of_atoms": 0.333}], "energy_above_that_mixture_meV_per_atom": 14}, "notes_on_the_results": {"notes": ["DFT reaches this structure both by itself and after a learned potential has taken the relaxation's first steps. No distortion of lower symmetry was looked for, except any that an order of spins or orbitals brings, so the crystal may be unstable against one.", "The formation energy is relative to bcc Fr (a calculated form, as the solid has never been made), black P (measured enthalpies usually start from red P or else from white P, which lies higher) and H₂ molecules.", "The relaxed crystal is itself among the listed phases, one built by analogy with a form of CsPH₄.", "No moments survive from a start with parallel spins.", "The band gap is indirect, from Γ to a point near k = (0.4, 0, 0). The least direct gap lies at a point near k = (0.31, 0, 0). Here k is in the reciprocal axes of the conventional cell."]}, "run_times": {"relaxation_and_ground_state": ["The learned potential PET-MAD, first guess at the structure, which DFT may not use (12 atoms): 17 s on 4 vCPUs (AMD EPYC).", "r²SCAN single point, 3 runs (12 atoms): from 3 s (3×3×3 k-mesh) to 27 s (45 k-points, spin-polarised) on 4 vCPUs, summing to 42 s.", "r²SCAN relaxation, 3 runs (12 atoms, 36 k-points): from 24 s (4 steps) to 54 s (17 steps) on 4 vCPUs, summing to 2.0 min.", "r²SCAN relaxation (12 atoms, 144 k-points, 2 steps): 11 s on 16 vCPUs (Intel Xeon).", "r²SCAN single point with band energies, 3 runs (12 atoms, 45 k-points): from 5 s (bands at 18 k-points) to 12 s (bands at 17 k-points) on 4 vCPUs, summing to 25 s.", "r²SCAN+SOC single point with band energies (12 atoms, 3×3×3 k-mesh, bands at 14 k-points): 15 s on 16 vCPUs (Intel Xeon).", "Together these used 21 vCPU-minutes."]}}